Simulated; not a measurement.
{"series": "Adsorption of NH2 on amorphous HfO₂", "what_changes": "how the surface is ended", "about": "These values are gathered from the members' own records, and the series may have further members that aren't given here. A pair of members is compared in the methods that have both. The methods disagree on it if two put it in opposite orders, each by more than any stated margin, and it's otherwise too close to tell if one is within that margin. Signs are counted likewise. A percentage is null where the mean size is within the margin. Agreement between methods doesn't show that they're right.", "quantities": [{"quantity": "adsorption energy, in eV", "methods_and_checks": ["Plane-wave PAW DFT, with one adsorbate in a periodic slab's cell. A learned potential proposed the poses, r²SCAN+rVV10 relaxed the best, and the other functionals took its lowest structure, which they relaxed again on metals and left as it was elsewhere, so another form may be lower in them. Each value is for the lowest structure found in which the adsorbate stays whole, counted from the clean slab and the free adsorbate, and is negative for binding. A member that reacted in every start, or in effect in its lowest structure, is missing. Reactions weren't searched for and no barrier was calculated, so a member with no remark on a lower product may be only metastable too. Members can also differ in their cell, as each one's coverage shows, and unlike surfaces in their slab's thickness and in how fully they're ended."], "members": [{"member": "bare amorphous HfO₂", "note": "0.8 per nm²; N bonded to the surface's Hf at 2.24 Å; its class is unchecked against measurements", "r²SCAN+rVV10": -1.8, "rev-vdW-DF2": -1.78, "RPBE-D3": -1.6, "HSE06-D3": -1.67, "ωB97M-V": -1.67}, {"member": "amorphous HfO₂ with 6.7 F per nm²", "note": "0.8 per nm²; N bonded to the surface's Hf at 2.31 Å, with 1 Hf–F bond of the slab opened; counted from a metastable form of the clean slab; its class is unchecked against measurements", "r²SCAN+rVV10": -1.36, "rev-vdW-DF2": -1.23, "RPBE-D3": -1.15, "HSE06-D3": -1.31, "ωB97M-V": -1.29}, {"member": "amorphous HfO₂ with 6.7 OH per nm²", "note": "0.8 per nm²; N bonded to the surface's Hf at 2.35 Å, reaching below the outermost atoms; the search also met a lower product of a reaction, at -1.15 eV in r²SCAN+rVV10; its class is unchecked against measurements", "r²SCAN+rVV10": -0.99, "rev-vdW-DF2": -0.96, "RPBE-D3": -0.85, "HSE06-D3": -0.87, "ωB97M-V": -0.91}], "agreement": {"margin": 0.05, "all methods": {"on_each_member's_sign": {"agree": 3, "disagree": 0}, "on_each_pair's_order": {"agree": 3, "disagree": 0}}, "rev-vdW-DF2 against r²SCAN+rVV10": {"on_each_member's_sign": {"agree": 3, "disagree": 0}, "on_each_pair's_order": {"agree": 3, "disagree": 0}, "mean_difference": 0.06, "mean_absolute_difference_as_percent_of_the_mean_size": 4.3, "mean_absolute_difference_in_changes_between_members_as_percent_of_their_mean_size": 13.6}, "RPBE-D3 against r²SCAN+rVV10": {"on_each_member's_sign": {"agree": 3, "disagree": 0}, "on_each_pair's_order": {"agree": 3, "disagree": 0}, "mean_difference": 0.183, "mean_absolute_difference_as_percent_of_the_mean_size": 13.3, "mean_absolute_difference_in_changes_between_members_as_percent_of_their_mean_size": 8.6}, "HSE06-D3 against r²SCAN+rVV10": {"on_each_member's_sign": {"agree": 3, "disagree": 0}, "on_each_pair's_order": {"agree": 3, "disagree": 0}, "mean_difference": 0.1, "mean_absolute_difference_as_percent_of_the_mean_size": 7.2, "mean_absolute_difference_in_changes_between_members_as_percent_of_their_mean_size": 9.9}, "ωB97M-V against r²SCAN+rVV10": {"on_each_member's_sign": {"agree": 3, "disagree": 0}, "on_each_pair's_order": {"agree": 3, "disagree": 0}, "mean_difference": 0.0933, "mean_absolute_difference_as_percent_of_the_mean_size": 6.7, "mean_absolute_difference_in_changes_between_members_as_percent_of_their_mean_size": 7.4}}}]}